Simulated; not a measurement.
{"formula": "K2VAs2", "space_group": "Ibam", "property": "a calculation that gave no result", "of": {"calculation": "a fit to the energies of spin orders", "settings": {"transition": "Néel"}}, "method": {"name": "a fit to the energies of spin orders, for the crystal as relaxed in r²SCAN+rVV10", "program": "The DFT code for the ground state"}, "notes": ["The remaining notes are on the crystal's structure and ground state.", "r²SCAN+rVV10 can choose the wrong magnetic order, or give one to a crystal that really has none."], "caution": "Some of these results are doubtful; see the notes after them.", "structure": {"cell": {"a": 7.125, "b": 13.334, "c": 6.178}, "sites": [["K", "8j", 0.1563, 0.3484, 0], ["V", "4a", 0, 0, 0.25], ["As", "8j", 0.1835, 0.0981, 0]], "relaxed_in": "r²SCAN+rVV10", "starting_structure": "a guess, made by putting other elements into another crystal's structure, and relaxing or resizing it with learned potentials"}, "ground_state": {"method": "r²SCAN+rVV10", "program": "dft", "energy_above_hull_meV_per_atom": 0, "magnetic_order": "antiferromagnetic"}, "notes_on_the_results": {"notes": ["Those differ slightly, which adds to the error of any difference between the runs, and can by itself fail a check.", "The calculation in r²SCAN+rVV10 gave no ordering temperature. The couplings were to be fitted to the energies of collinear orders. 12 runs were made, in cells of up to 20 atoms, of which 5 are left out, for moments that changed their sizes or directions. The k-meshes have 30 to 72 points. That leaves too few to fix the couplings, so there are no values. Spins that turn over or change size with their order don't follow a Heisenberg model.", "The remaining notes are on the crystal's structure and ground state.", "Calculated moments can open a gap as narrow as this crystal's in one that is really a metal, as r²SCAN's do in TaSe₂, though a real gap may also be wider."]}, "run_times": {"this_calculation": ["r²SCAN+rVV10 single point, 14 runs (20 atoms, spin-polarised): from 8 s (36 k-points) to 41 s (40 k-points) on 16 vCPUs (Intel Xeon), summing to 4.3 min.", "r²SCAN+rVV10 single point (10 atoms, 72 k-points, spin-polarised): 23 s on 4 vCPUs (Intel Xeon).", "r²SCAN+rVV10 single point, 2 runs (10 atoms, 72 k-points, spin-polarised): 4.9 to 10 min each on 4 vCPUs (Intel Xeon).", "Together these used 2.2 vCPU-hours."]}}